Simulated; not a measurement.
{"reaction": "SiHCl3 + Ga(CH3)3 → SiCl3CH3 + GaH(CH3)2", "what": "Exchange of ligands in the gas: H on Si changes places with CH3 on the Ga of Ga(CH3)3.", "about": "One reaction of two uncharged molecules in the gas. The first is a precursor for atomic layer or chemical vapour deposition, a fragment of one or the product of its earlier exchanges, and the other a co-reactant, etchant, by-product or radical that it may meet. Such reactions run where doses overlap, and are only analogues of those on a surface. The reaction was listed by rule, so the same pair may react faster in another way, and its molecules may never have been made. Each is taken as a monomer, though some, such as BH3 and many of Al's, dimerise. Formulas show which atoms are joined, and no multiple bonds.", "method": {"program": "PySCF 2.15.1, in Gaussian basis sets with density fitting. Elements beyond Kr have scalar-relativistic core potentials, and lighter ones no relativity.", "search": "The learned potential OrbMol-v2 searched each molecule's shapes, conformers and spins. It sought the path from random guesses with the bonds half made, and by drawing the free molecules together, and followed each saddle down on both sides. Isomers of one complex are taken to interconvert freely.", "structures": "The lowest few forms of each molecule and the lowest path's saddles were relaxed in ωB97X-D3(BJ), in def2-TZVP with def2-SVP on C and H. So were that path's intermediates, and the reactants' complex and the deepest one where the potential binds them by over 34 kJ/mol, in one whole spin. That functional also gave the harmonic vibrations (by finite differences), the dipoles, the Mayer bond orders and the Hirshfeld charges, whose free atoms are spherical, spin-restricted Hartree–Fock ones.", "energies": "Single points on those structures in def2-TZVPD, with no counterpoise correction. ωB97M-V is the main method, and each molecule has the spin that is lowest in it. Open shells are unrestricted, and so is a singlet saddle, pair's complex or molecule with a partly filled d shell, where ωB97X-D3(BJ) finds that lower. Those states were tested for stability only in that functional, from which the others start. The d⁰ molecules of Cr, Ru and Os were tested too, unless a doubt says otherwise, but are taken as open shells only where all four functionals prefer that by 8 kJ/mol or more, since exact exchange favours it. Other singlet molecules are restricted and untested. r²SCAN has no exact exchange, and usually puts barriers too low. Spin–orbit coupling is left out, but for the levels of free O, OH and halogen atoms, which are from separate first-order PBE0 runs in our DFT code.", "CCSD(T)": "On restricted Hartree–Fock orbitals with a frozen core, in def2-TZVPP, plus MP2's change on going to def2-QZVPP. It isn't extrapolated to a complete basis. Transition metals' outer s and p shells, and the d shells of Ga to Br and In to I, are correlated in these valence bases with no counterpoise correction, which overbinds their saddles and complexes (by up to 26 kJ/mol, or 39%, in a few tests in MP2).", "thermal_terms": "Ideal gases at 1 bar, of rigid rotors with unscaled harmonic vibrations, each in one conformer. The entropy of modes under about 100 cm⁻¹ is damped by Grimme's formula. All the methods share these terms.", "rates": "Transition-state theory from the free reactants over each saddle, with Eckart's tunnelling. That is in series with their meeting, as hard spheres 5 Å across, and with the products' parting, by detailed balance with such a meeting (or for a single product, with its falling apart at kT/h). They're forward rates, in the limit of high pressure, with any complex in a steady state. An error of 10 kJ/mol changes one eightfold at 300 °C. The shared entropies' error can be tenfold too, and isn't in the spread."}, "known_errors": ["Against measurements on small molecules, ωB97M-V missed three of our five marks. Its reaction enthalpies are off by 7 kJ/mol on average (8%) in 27 cases with no transition metal, which passed, and by 20 (24%) in 14 with one, which missed. Its 16 rates of abstraction are off threefold on average, which passed. Its 12 other rates are off twentyfold, and their changes between like cases by 106%, which missed. The worst are its only two of transition metals: Ti(NMe2)4 with NH3 is ten million times too slow, for no known reason, and Fe(CO)4 with H2, which changes spin, 20,000 times too fast. Its 20 activation energies are off by 7 kJ/mol (42%), which missed. In that order CCSD(T), which lacks that Ti case, is off by 6%, 16%, elevenfold, eightfold and 21%. Four more cases have no calculated rate. Nearly all the rates are of silanes and germanes, and none is of Mo, W, Ru, Rh or Ir, nor of an exchange between centres, a silylation, an addition to an oxo or a transfer of O.", "In 47 random cases with a rate, most of them small, a separate search from other random starts gave one over ten times higher in 1 (2%), by 300,000 times, and over ten times lower in 2.", "DFT refines only the potential's lowest saddle for a stage, unless that fails. "], "molecules": {"SiHCl3": {"spin": "singlet", "reacting_bonds": ["Si–H 1.47 Å, order 0.94"], "charges_e": ["Si +0.35"], "dipole_D": 0.83, "symmetry_number": 3}, "Ga(CH3)3": {"spin": "singlet", "reacting_bonds": ["Ga–C 1.97 Å, order 1.03"], "charges_e": ["Ga +0.52"], "dipole_D": 0.0, "symmetry_number": 6}, "SiCl3CH3": {"spin": "singlet", "reacting_bonds": ["Si–C 1.84 Å, order 1.18"], "charges_e": ["Si +0.36"], "dipole_D": 2.03, "symmetry_number": 3}, "GaH(CH3)2": {"spin": "singlet", "reacting_bonds": ["Ga–H 1.58 Å, order 0.94"], "charges_e": ["Ga +0.47"], "dipole_D": 0.68, "symmetry_number": 2}}, "reaction_enthalpy_at_298_K_kJ_mol": {"ωB97M-V": -32.1, "PW6B95-D3(BJ)": -29.6, "PBE0-D3(BJ)": -31.7, "r²SCAN-D4": -31.5, "CCSD(T)": -24.7, "range": "7.4 kJ/mol, 25% of their mean size", "signs": "agree"}, "of_which_zero_point_kJ_mol": -1.3, "reaction_entropy_at_298_K_J_mol_K": -4.3, "ωB97M-V_reaction_free_energy_at_1_bar_kJ_mol": {"100 °C": -30.8, "200 °C": -31.0, "300 °C": -31.3, "400 °C": -31.6}, "paths": [{"whole_spin": "singlet", "tries": 128, "path": "The lowest found. A lower one may exist.", "stages": [{"saddle_between": "the reactants' complex and the products' complex, by descents in DFT", "imaginary_mode_cm-1": "46i", "enthalpy_over_the_free_reactants_at_298_K_kJ_mol": {"ωB97M-V": 94.1, "PW6B95-D3(BJ)": 85.5, "PBE0-D3(BJ)": 79.7, "r²SCAN-D4": 81.3, "CCSD(T)": 97.6, "range": "17.9 kJ/mol, 20% of their mean size", "signs": "agree"}, "of_which_zero_point_kJ_mol": 8.5, "entropy_at_298_K_J_mol_K": -186.1, "parting": ["Si–H 1.64 Å, order 0.50", "Ga–C 2.36 Å, order 0.26"], "forming": ["Si–C 1.99 Å, order 0.92", "Ga–H 1.69 Å, order 0.42"], "other_bonds_between_the_two": ["Si–Ga 2.70 Å, order 0.25"], "charge_on_the_first_reactants_atoms_e": -0.24, "structure_Å": "Cl 0.00 0.00 0.00; Si 1.95 -0.65 0.26; H 2.87 -0.76 -1.10; Cl 1.56 -2.64 -0.41; Cl 2.66 -1.28 2.11; Ga 3.39 0.79 -1.52; C 2.59 1.20 0.65; H 2.39 2.07 -0.01; H 3.61 1.26 1.06; H 1.90 1.40 1.48; C 2.13 1.56 -2.79; H 1.09 1.38 -2.47; H 2.29 2.64 -2.90; H 2.26 1.10 -3.78; C 5.30 0.91 -1.18; H 5.59 0.27 -0.34; H 5.87 0.59 -2.07; H 5.59 1.95 -0.95"}]}], "rates": {"°C": [100, 200, 300, 400], "log10_rate_constant_cm3_per_molecule_and_s": {"ωB97M-V": [-29.3, -26.4, -24.4, -23.0], "PW6B95-D3(BJ)": [-28.1, -25.4, -23.6, -22.3], "PBE0-D3(BJ)": [-27.3, -24.8, -23.1, -21.9], "r²SCAN-D4": [-27.5, -24.9, -23.2, -22.0], "CCSD(T)": [-29.8, -26.7, -24.7, -23.3], "range": [2.5, 1.9, 1.6, 1.4]}, "ωB97M-V_log10_chance_per_collision": [-19.8, -16.9, -14.9, -13.6], "ωB97M-V_limited_at_300_°C_by": "a saddle", "ωB97M-V_tunnelling_factor_at_the_highest_saddle": [1.0, 1.0, 1.0, 1.0]}, "run_times": ["search over shapes, conformers and spins, with the learned potential OrbMol-v2, 4 runs (5 to 13 atoms): 11 to 19 s each on 4 vCPUs (AMD EPYC, Intel Xeon).", "ωB97X-D3(BJ) relaxations and vibrations, and single points in four functionals, in PySCF, 2 runs (5 to 8 atoms): 83 to 155 s each on 8 vCPUs (AMD EPYC, Intel Xeon).", "ωB97X-D3(BJ) relaxations and vibrations, and single points in four functionals, in PySCF, 2 runs (10 to 13 atoms): 181 to 341 s each on 4 vCPUs (Intel Xeon).", "search for a reaction's path, with the learned potential OrbMol-v2, 2 runs (18 atoms): 340 to 675 s each on 16 vCPUs (AMD EPYC, Intel Xeon).", "ωB97X-D3(BJ) saddle search and vibrations, and single points in four functionals, in PySCF (18 atoms): 10,500 s on 8 vCPUs (AMD EPYC).", "CCSD(T) in a triple-zeta basis, and MP2 in that and a quadruple-zeta one, in PySCF (18 atoms): 6,542 s on 32 vCPUs (AMD EPYC).", "CCSD(T) in a triple-zeta basis, and MP2 in that and a quadruple-zeta one, in PySCF (5 atoms): 143 s on 4 vCPUs (AMD EPYC).", "CCSD(T) in a triple-zeta basis, and MP2 in that and a quadruple-zeta one, in PySCF, 3 runs (8 to 13 atoms): 109 to 567 s each on 8 vCPUs (AMD EPYC, Intel Xeon)."]}